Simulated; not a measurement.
{"formula": "CrPd2Pt5", "space_group": "I4/mmm", "property": "plasma frequency and Fermi velocity", "method": {"name": "r²SCAN", "program": "The DFT code and BoltzTraP2 26.3.1", "known_error": "In our tests on 28 metals, its plasma frequencies missed the measured ones by 13% in the median and were mostly too high, most of all in the magnets Fe and FeSn, at 1.7 and 2.6 times the measured."}, "notes": ["The sums over the Fermi surface are at 300 K, without spin–orbit coupling. The plasma frequency is Drude's, unscreened. All electrons are taken to have one mean free path λ, which isn't calculated. Correlations that make electrons heavier are left out.", "These are the figures of the magnetic order that is given, and can change much with that order.", "The remaining notes are on the crystal's structure and ground state.", "r²SCAN can give a metal moments that are too large, or that the real one lacks, and can choose the wrong order."], "caution": "Some of these results are doubtful; see the notes after them.", "values": {"plasma_frequency_eV": 4.55, "rms_fermi_velocity_1e5_m_per_s": 2.97, "resistivity_times_mean_free_path_1e-16_ohm_m2": 8.33, "lowest_plasma_frequency_eV": 3.79, "highest_plasma_frequency_eV": 4.89, "resistivity_times_mean_free_path_along_best_axis_1e-16_ohm_m2": 7.38, "resistivity_times_mean_free_path_along_worst_axis_1e-16_ohm_m2": 11.2}, "structure": {"cell": {"a": 3.91, "c": 15.649}, "sites": [["Cr", "2a", 0, 0, 0], ["Pd", "4e", 0, 0, 0.2527], ["Pt", "2b", 0, 0, 0.5], ["Pt", "8g", 0, 0.5, 0.1213]], "relaxed_in": "r²SCAN", "starting_structure": "a guess, made by putting other elements into another crystal's structure, and relaxing or resizing it with learned potentials"}, "ground_state": {"method": "r²SCAN", "program": "dft", "energy_above_hull_meV_per_atom": 0, "magnetic_order": "antiferromagnetic", "kind_of_order_is_decided_in_this_method": false}, "notes_on_the_results": {"notes": ["The plasma frequency is 4.89 eV in the ab plane and 3.79 along c, with a root mean square of 4.55. On their own k-mesh, these sums have 1.35 states per eV and atom at the Fermi level.", "The resistivity times λ is 7.38 × 10⁻¹⁶ Ω m² in the ab plane and 11.2 along c, with a harmonic mean of 8.33.", "A check of the slopes at some points suggests that the interpolation makes the plasma frequency about 4% too low.", "The remaining notes are on the crystal's structure and ground state.", "The magnetic order is undecided, since the lowest states are too close to rank with confidence."]}, "run_times": {"this_property": ["r²SCAN single point with band energies, 106 runs (16 atoms, 400 k-points, spin-polarised): from 37 s (bands at 62 k-points) to 2.2 min (bands at 299 k-points) on 16 vCPUs, summing to 2.0 h.", "BoltzTraP2, band interpolation and Boltzmann transport, 5 runs (16 atoms, 34 bands): from 7 s (62 irreducible k-points) to 68 s (2,621 irreducible k-points) on 4 vCPUs (AMD EPYC), summing to 2.0 min.", "BoltzTraP2, band interpolation and Boltzmann transport, 2 runs (16 atoms, 34 bands): 4.0 min (7,488 irreducible k-points) and 16 min (15,532 irreducible k-points) on 32 vCPUs.", "Together these used 43 vCPU-hours."]}}